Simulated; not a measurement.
{"material": "P4/mmm NbRu(101) on P-3m1 GeSb₄Te₇(0001)", "family": "metals on semiconductors and insulators", "design": {"substrate": "GeSb4Te7", "film": "NbRu", "fit": 1}, "method": "Our DFT code. r²SCAN+rVV10 with PAW at 480 eV and a dipole correction, on two stoichiometric slabs that meet at one interface, in vacuum. A metal's slab is about 12 Å thick, and another's about 18 to 22 Å, or less in the densest crystals. The learned potential PET-MAD, with D3, thins the strained film, relaxes each slab's far face, and searches the placings of a few stored endings. It moves a magnetic metal, and some other magnets, only as a whole, and those thin as a usual metal does. For up to three pairs of endings, DFT then relaxes up to 6 Å on each side of the interface, with the rest of the film rigid, and the same atoms of each slab alone. The values are those of the pair with the highest work of separation less the cost of its two cuts, which is the potential's less what the bare slabs gain in DFT. Band edges are the unstrained bulk crystals' in HSE06, plus spin–orbit shifts from r²SCAN in VASP where an element is as heavy as Cu (in a magnet, only with Se, Br, Te or I). They are lined up by the atoms' potentials in each slab's middle, and followed to the interface along any field there. Where a metal's carriers enter r²SCAN's own bands, they are read just behind the relaxed atoms. The crystals were relaxed once beforehand in VASP's r²SCAN+rVV10, and PET-MAD ranked their faces.", "check_against_measurements": {"summary": "The barriers were compared with published measurements on 249 pairs, whatever face was measured and with a pair's two barriers related by its measured gap, and were 0.45 eV off for electrons and 0.53 for holes (root mean square), with the largest misses on wide gaps. Their differences between two substrates under one metal beat predicting none, though for electrons only narrowly without the gaps of over 5 eV, but those between two metals on one substrate didn't: they were 0.44 eV off against 0.38, though 70% of those measured at 0.2 eV or more had the right sign. The works were compared with those of 62 pairs, mostly from liquid drops on ceramics or glass and then raised by 28% (the median by which the solid metals' calculated surface energies exceed their liquids' measured surface tensions), and were 0.76 J/m² too high on average, most of all on nitrides, SiC and diamond, and their differences were worse than predicting none (1.04 against 0.54 J/m²). The dipole is unchecked. Where two metals' barriers were calculated to differ by 0.65 eV or more, the measured difference was typically a third of that, so a ranking of metals is the calculation's, and may not hold in real contacts. The 25 electron barriers that were calculated at 0.6 eV or less, with 1.5 eV or more for holes, were 0.5 eV too low on average. About a fifth of the library was added after this comparison: most of its magnets, ordered alloys and semimetals, every crystal of over 24 atoms, and those with Pr, Nd or a noble gas. Eleven electron barriers with those metals, seven of them Cr's, were then 0.77 eV off, or 0.43 without Cr on BN, which was 2.2 eV too low. Three more were stopped unfinished.", "properties": {"electron barrier": {"bar": "missed, with an error in a change of substrate of 0.63 eV, against a bar of 0.40 and 1.31 for predicting no change", "least_change_taken_as_resolved": "0.65 eV"}, "hole barrier": {"bar": "missed, with an error in a change of substrate of 0.80 eV, against a bar of 0.40 and 1.71 for predicting no change", "least_change_taken_as_resolved": "0.8 eV"}}, "failed": {"a barrier's change between two metals on one substrate": "an error of 0.44 eV, against a bar of 0.40 and 0.38 for predicting no change", "work of separation": "an error in a change of 1.04 J/m², against a bar of 0.45 and 0.54 for predicting no change"}}, "known_limit": "Against measurements of liquid metals on crystals with a gap, this method's works of separation did worse than predicting no change. They are those of ideal, clean faces, and can be many times the measured ones, above all on diamond, SiC and nitrides.", "no_result": "The electrons did not reach self-consistency.", "run_times": ["r²SCAN+rVV10 potentials and edges of a bulk crystal in our DFT code (12 atoms): 17 s on 16 vCPUs (AMD EPYC).", "HSE06 band edges of a bulk crystal in our DFT code (12 atoms): 36 s on 16 vCPUs (AMD EPYC).", "a step, with no result: 393 s on 16 vCPUs (AMD EPYC).", "structure search with the learned potential PET-MAD and D3 (180 atoms): 543 s on 16 vCPUs (AMD EPYC)."]}